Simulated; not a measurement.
{"series": "Pairs of Mg on a site of Al with a defect on a site of O in θ-Al2O3, at the charge +1", "what_changes": "the partner", "about": "These values are gathered from the members' own records, and the series may have further members that aren't given here. A pair of members is compared in the methods that have both. The methods disagree on it if two put it in opposite orders, each by more than any stated margin, and it's otherwise too close to tell if one is within that margin. Signs are counted likewise. A percentage is null where the mean size is within the margin. Agreement between methods doesn't show that they're right.", "quantities": [{"quantity": "the relaxation volume with the Fermi level tied to the conduction band's edge, in Å³", "methods_and_checks": ["Plane-wave PAW DFT, from supercells' stresses, with each method on its own lattice. Against measurements, and as a share of their mean size, HSE06 missed the volumes of 12 dopants in Si, Ge, GaAs and diamond by 20% on average, the pressure shifts of 16 levels in Si, Ge, GaAs and InP by 19%, and the traceless dipoles of 6 defects in Si and diamond by 26%, with every clear sign right. Most of those levels' shifts are largely the band's own. No other host was checked, and so no oxide or nitride."], "members": [{"member": "F on a site of O", "HSE06": 14.2, "DD-r²SCAN": 14.0, "HSEsol": 13.7}, {"member": "N on a site of O", "HSE06": 15.9, "DD-r²SCAN": 15.4, "r²SCAN": 15.4}, {"member": "a vacancy of O", "HSE06": 12.5, "DD-r²SCAN": 12.2, "r²SCAN": 12.4}], "agreement": {"margin": 0.7, "all methods": {"on_each_member's_sign": {"agree": 3, "disagree": 0}, "on_each_pair's_order": {"agree": 3, "disagree": 0}}, "DD-r²SCAN against HSE06": {"on_each_member's_sign": {"agree": 3, "disagree": 0}, "on_each_pair's_order": {"agree": 3, "disagree": 0}, "mean_difference": -0.333, "mean_absolute_difference_as_percent_of_the_mean_size": 2.3, "mean_absolute_difference_in_changes_between_members_as_percent_of_their_mean_size": 8.8}, "r²SCAN against HSE06": {"on_each_member's_sign": {"agree": 2, "disagree": 0}, "on_each_pair's_order": {"agree": 1, "disagree": 0}, "mean_difference": -0.3, "mean_absolute_difference_as_percent_of_the_mean_size": 2.1, "mean_absolute_difference_in_changes_between_members_as_percent_of_their_mean_size": 11.8}}}]}